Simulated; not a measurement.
{"formula": "Fe15Ge", "space_group": "Cmmm", "property": "orbital make-up of the electronic states", "method": {"name": "r²SCAN, with Löwdin's projections of the states", "program": "our DFT code", "known_error": "In our tests on 61 crystals, our DFT code and VASP agreed within 0.05 eV on a centre and 1 point on a share nine times in ten, but another choice of orbitals often changes a share by 10 to 60% of itself, and typically moves a centre by 0.1 eV, or by 0.3 for an early metal's d and 0.7 for a metal's p."}, "notes": ["Our DFT code projects the states on free atoms' orbitals, made orthogonal by Löwdin's method, and our own script averages over energy, so counts and shares are approximate.", "A shell's centre is the mean energy of the middle 80% of its filled states, over all its element's atoms, and its marks are the means around their 10% and 90% points. Its count includes its share of the bonds, so a formally empty shell has one too.", "Energies are from the Fermi level, and states are counted down to −12 eV, or −17 for Ge 4s and Ge 4p. A shell may have gaps between its marks, so its centre is a mean and needn't be a level. Weight in a distant band can pull a mark far out, and the centre too.", "Densities of states are of both spins, and are converged to about 5%, except beside narrow peaks and in dips. Those at the Fermi level are averaged over about 0.1 eV, so beside a steep edge they take in its tail.", "The rest of the states lies in shells that aren't named, such as most elements' outer s, or in no orbital, as between the atoms. Most metals' empty p shells aren't projected on, so their neighbours' counts and shares take in part of that weight.", "The remaining notes are on the crystal's structure and ground state.", "r²SCAN can give a metal moments that are too large, or that the real one lacks, and can choose the wrong order."], "values": {"filled_shells": {"Fe 3d": {"electrons_per_atom": 6.8, "centre_eV": -2.36, "lower_mark_eV": -4.5, "upper_mark_eV": -0.7}, "Ge 4s": {"electrons_per_atom": 1.5, "centre_eV": -9.92, "lower_mark_eV": -11.1, "upper_mark_eV": -3.9}, "Ge 4p": {"electrons_per_atom": 3.4, "centre_eV": -4.56, "lower_mark_eV": -6.8, "upper_mark_eV": -1.4}}, "states_at_the_fermi_level_per_eV_per_atom": 0.5, "mean_states_per_eV_per_atom_in_ranges_from_the_fermi_level": {"−1.5 to 0 eV": 1.37, "−0.3 to 0 eV": 0.67, "0 to 0.3 eV": 0.47, "0 to 1.5 eV": 0.48}, "shares_at_the_fermi_level_percent": {"Fe 3d": 85, "Ge 4p": 3, "Ge 4s": 1, "the rest": 12}, "states_at_the_fermi_level_per_eV_per_atom_of_its_element": {"Fe 3d": 0.45, "Ge 4s": 0.044, "Ge 4p": 0.22}}, "structure": {"cell": {"a": 5.768, "b": 8.107, "c": 8.082}, "sites": [["Fe", "2a", 0, 0, 0], ["Fe", "2b", 0.5, 0, 0], ["Fe", "2c", 0.5, 0, 0.5], ["Fe", "4e", 0.25, 0.25, 0], ["Fe", "4f", 0.25, 0.25, 0.5], ["Fe", "8n", 0, 0.2485, 0.2506], ["Fe", "8o", 0.2551, 0, 0.2469], ["Ge", "2d", 0, 0, 0.5]], "relaxed_in": "r²SCAN", "starting_structure": "a guess, made by putting other elements into another crystal's structure, and relaxing or resizing it with learned potentials"}, "ground_state": {"method": "r²SCAN", "program": "our DFT code", "energy_above_hull_meV_per_atom": 0, "magnetic_order": "ferromagnetic"}, "notes_on_the_results": {"notes": ["Within 1.5 eV of the Fermi level the density of states, per eV and atom and averaged over about 0.1 eV, is highest (1.87) at −1.30 eV. Within 1.5 eV of the Fermi level it is lowest (0.39) at +0.50 eV."]}, "run_times": {"this_property": ["Our DFT code, r²SCAN single point with density of states (16 atoms, 320 k-points, 1,568-point k-mesh for the density of states, spin-polarised): 1.9 min on 16 vCPUs (AMD EPYC)."]}}